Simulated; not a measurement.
{"material": "P6₃/mmc NiAs(10-10) on P-4m2 AlInAs₂(100) [zincblende (110)]", "family": "metals on semiconductors and insulators", "design": {"substrate": "AlInAs2", "film": "NiAs", "fit": 1}, "method": "One abrupt interface between two stoichiometric slabs in vacuum, at 0 K, with the film strained to the substrate. Indices are on the axes of each space group's standard setting. Each crystal was relaxed beforehand in r²SCAN+rVV10 in VASP. The learned potential PET-MAD ranked its faces and endings, and with D3 chose the arrangement, and but for magnetic metals and some other magnets set the film's thinning and inner displacements and each slab's far face, which DFT holds as they are. r²SCAN+rVV10 in our DFT code (PAW, 480 eV, dipole correction) relaxed up to 6 Å on each side of the interface, and the same atoms of each slab alone, for up to three pairs of endings. The values are those of the pair with the highest work of separation less the cost of its two cuts, which is the potential's less what the bare slabs gain in DFT. Band edges are those of the unstrained bulk crystals in HSE06, plus any spin–orbit shift from r²SCAN in VASP, lined up by the atoms' potentials in each slab's middle, and followed to the interface along any field there.", "check_against_measurements": {"summary": "The barriers were compared with published measurements on 249 pairs, whatever face was measured and with a pair's two barriers related by its measured gap, and were 0.45 eV off for electrons and 0.53 for holes (root mean square), with the largest misses on wide gaps. Their differences between two substrates under one metal beat predicting none, though for electrons only narrowly without the gaps of over 5 eV, but those between two metals on one substrate didn't: they were 0.44 eV off against 0.38, though 70% of those measured at 0.2 eV or more had the right sign. The works were compared with those of 62 pairs, mostly from liquid drops on ceramics or glass and then raised by 28% (the median by which the solid metals' calculated surface energies exceed their liquids' measured surface tensions), and were 0.76 J/m² too high on average, most of all on nitrides, SiC and diamond, and their differences were worse than predicting none (1.04 against 0.54 J/m²). The dipole is unchecked. Where two metals' barriers were calculated to differ by 0.65 eV or more, the measured difference was typically a third of that, so a ranking of metals is the calculation's, and may not hold in real contacts. The 25 electron barriers that were calculated at 0.6 eV or less, with 1.5 eV or more for holes, were 0.5 eV too low on average. About a fifth of the library was added after this comparison: most of its magnets, ordered alloys and semimetals, every crystal of over 24 atoms, and those with Pr, Nd or a noble gas. Eleven electron barriers with those metals, seven of them Cr's, were then 0.77 eV off, or 0.43 without Cr on BN, which was 2.2 eV too low. Three more were stopped unfinished.", "properties": {"electron barrier": {"bar": "missed, with an error in a change of substrate of 0.63 eV, against a bar of 0.40 and 1.31 for predicting no change", "least_change_taken_as_resolved": "0.65 eV"}, "hole barrier": {"bar": "missed, with an error in a change of substrate of 0.80 eV, against a bar of 0.40 and 1.71 for predicting no change", "least_change_taken_as_resolved": "0.8 eV"}}, "failed": {"a barrier's change between two metals on one substrate": "an error of 0.44 eV, against a bar of 0.40 and 0.38 for predicting no change", "work of separation": "an error in a change of 1.04 J/m², against a bar of 0.45 and 0.54 for predicting no change"}}, "known_limit": "Against measurements of liquid metals on crystals with a gap, this method's works of separation did worse than predicting no change. They are those of ideal, clean faces, and can be many times the measured ones, above all on diamond, SiC and nitrides.", "warnings": ["Under this face, AlInAs₂'s ordered cell has planes with unlike shares of In and Al, where a random alloy's are alike. So its bare levels and the values belong to this ordering and ending, and needn't be the alloy's.", "AlInAs₂ is a small ordered cell, which stands for a crystal whose mixed atoms are usually disordered. Its gap and band edges may differ from a random one's by a few tenths of an eV.", "Nothing tests how far the two crystals would react in time, or whether this interface could be grown. Other faces, endings or oxygen contents can give very different values."], "substrate": {"formula": "AlInAs2", "space_group": "P-4m2", "lattice_lengths_A": [4.14, 4.14, 5.898], "face": "(100)", "cells_in_the_ending": 1, "outer_planes_before_relaxing": "AlAs, InAs at 2.1 Å", "on_the_relaxed_bare_face": "each element's outermost atom lies at a depth of 0.0 Å for As, 0.8 Å for Al and 2.2 Å for In", "hse06_gap_eV": 1.4, "r2scan_rvv10_gap_without_spin_orbit_coupling_eV": 1.22, "spin_orbit_coupling_included": true, "bare_ionisation_energy_eV": 5.44, "bare_electron_affinity_eV": 4.04}, "film": {"formula": "NiAs", "space_group": "P6_3/mmc", "lattice_lengths_A": [3.593, 3.593, 4.999], "face": "(10-10)", "cells_in_the_ending": 1, "outer_planes_before_relaxing": "As, Ni₂ at 1.0 Å, As at 2.1 Å", "on_the_relaxed_bare_face": "each element's outermost atom lies at a depth of 0.0 Å for As and 1.1 Å for Ni", "note": "The lattice lengths are the unstrained crystal's, and the bare levels the strained film's.", "bare_work_function_eV": 5.1}, "fit": "4 cells of NiAs(10-10) on 3 of AlInAs₂(100), with [1-210] along [011], in 73.3 Å² and 136 atoms; the film is strained by +1.8% and +0.2% in the plane and −0.9% along its normal", "values": {"electron_barrier_eV": 0.64, "hole_barrier_eV": 0.76, "work_of_separation_J_per_m2": 0.98, "shortest_distance_across_A": 2.41, "interface_dipole_eV": 0.42}, "standard_errors": {}, "definitions": {"electron_barrier_eV": "The substrate's conduction edge less the Fermi level.", "hole_barrier_eV": "The Fermi level less the substrate's valence edge.", "work_of_separation_J_per_m2": "The energy to part the interface into two relaxed slabs, with the film still strained.", "shortest_distance_across_A": "The shortest distance between an atom of the substrate and one of the film.", "interface_dipole_eV": "How far joining raises the film's levels against the substrate's, from where a common vacuum level puts them."}, "search": ["the learned potential PET-MAD, with D3's dispersion, relaxed 32 placings of 2 pairs of endings, and has a work of separation of 1.07 J/m² for this one", "AlInAs₂ ends, before relaxing and in one cell of its face, in AlAs, InAs at 2.1 Å", "NiAs ends, before relaxing and in one cell of its face, in As, Ni₂ at 1.0 Å, As at 2.1 Å", "AlInAs₂'s indices are on its ordered cell's axes, and its (100) is the (110) face of its parent zincblende"], "other_endings": ["in the same DFT with AlInAs₂ ending in InAs, AlAs at 2.1 Å, which ranks 0.11 J/m² behind: electron barrier 0.64 eV, hole barrier 0.75 eV, dipole +0.52 eV and work of separation 0.88 J/m², with a bare ionisation energy of 5.33 eV for AlInAs₂ and As–As nearest across (its joined cell's furthest atom, of In, moved 0.59 Å)"], "bonding": "shortest distance across 2.41 Å (As–As, the film's atom first); contacts within 1.17 times their covalent radii and 0.7 Å of both atoms' shortest: As–As 2.7 per nm² at 2.41–2.44 Å, As–Al 2.7 per nm² at 2.44–2.45 Å, Ni–Al 1.4 per nm² at 2.52 Å, Ni–As 2.7 per nm² at 2.58–2.63 Å", "structure": {"cell_A": [[4.14, 5.898, 0.0], [-8.28, 5.898, 0.0], [0.0, 0.0, 50.4]], "symbols": "In As Al As In As Al As In As Al As In As Al As In As Al As In As Al As In As Al As In As Al As In As Al As In As Al As In As Al As In As Al As In As Al As In As Al As In As Al As In As Al As In As Al As In As Al As As Ni Ni As As Ni Ni As As Ni Ni As As Ni Ni As As Ni Ni As As Ni Ni As As Ni Ni As As Ni Ni As As Ni Ni As As Ni Ni As As Ni Ni As As Ni Ni As As Ni Ni As As Ni Ni As As Ni Ni As As Ni Ni As", "substrate_atoms": 72, "positions_from_the_learned_potential_A": [[-4.14, 5.46, 7.98], [-2.07, 9.97, 7.33], [-2.07, 8.85, 9.51], [-4.14, 7.5, 9.57], [-4.14, 5.88, 11.67], [-2.07, 10.16, 11.63], [-2.07, 8.85, 13.71], [-4.14, 7.5, 13.71], [-4.14, 5.9, 15.78], [-2.07, 10.2, 15.78], [-2.07, 8.85, 17.85], [-4.14, 7.5, 17.85], [-4.14, 5.9, 19.92], [-2.07, 10.2, 19.92], [-2.07, 8.85, 21.99], [-4.14, 7.5, 21.99], [-4.14, 5.9, 24.06], [-2.07, 10.2, 24.06], [-2.12, 8.79, 26.06], [-4.19, 7.49, 26.13], [-4.2, 5.69, 28.05], [-2.19, 10.13, 28.09], [-2.3, 8.77, 30.1], [-4.4, 7.48, 29.89], [-4.14, 11.36, 7.98], [2.07, 4.08, 7.33], [-6.21, 8.85, 9.51], [0.0, 1.6, 9.57], [-4.14, 11.78, 11.67], [2.07, 4.27, 11.63], [2.07, 2.95, 13.71], [0.0, 1.6, 13.71], [0.0, 0.0, 15.78], [2.07, 4.3, 15.78], [2.07, 2.95, 17.85], [0.0, 1.6, 17.85], [0.0, 0.0, 19.92], [2.07, 4.3, 19.92], [2.07, 2.95, 21.99], [0.0, 1.6, 21.99], [0.0, 0.0, 24.06], [2.07, 4.3, 24.06], [2.04, 2.98, 26.21], [0.01, 1.56, 26.22], [4.09, 5.93, 28.4], [2.02, 4.32, 28.37], [1.93, 3.17, 30.62], [0.03, 1.51, 30.62], [-0.0, 5.46, 7.98], [-2.07, 4.08, 7.33], [-2.07, 2.95, 9.51], [0.0, 7.5, 9.57], [0.0, 5.88, 11.67], [-2.07, 4.27, 11.63], [-2.07, 2.95, 13.71], [0.0, 7.5, 13.71], [-0.0, 5.9, 15.78], [-2.07, 4.3, 15.78], [-2.07, 2.95, 17.85], [0.0, 7.5, 17.85], [-0.0, 5.9, 19.92], [-2.07, 4.3, 19.92], [-2.07, 2.95, 21.99], [0.0, 7.5, 21.99], [-0.0, 5.9, 24.06], [-2.07, 4.3, 24.06], [-2.02, 2.92, 26.06], [0.01, 7.55, 26.1], [0.06, 5.99, 28.17], [-1.97, 4.38, 28.01], [-1.87, 3.04, 30.01], [0.03, 7.81, 30.09], [1.96, 4.06, 43.07], [2.0, 6.24, 42.03], [-4.29, 10.72, 42.02], [-6.32, 5.53, 41.27], [3.0, 5.53, 40.05], [-1.15, 1.85, 39.11], [-7.35, 6.27, 39.11], [-3.21, 9.96, 38.1], [1.96, 4.06, 37.05], [1.98, 6.26, 36.06], [-4.27, 10.72, 36.05], [-6.44, 5.61, 35.04], [3.0, 5.51, 33.89], [0.91, 4.7, 32.9], [-5.28, 9.2, 32.88], [-3.13, 9.92, 32.06], [-2.18, 7.0, 43.07], [-2.14, 9.19, 42.03], [-0.15, 7.77, 42.02], [-2.18, 2.58, 41.27], [-1.14, 8.48, 40.05], [-5.29, 4.8, 39.11], [-3.21, 3.32, 39.11], [0.93, 7.01, 38.1], [-2.18, 7.01, 37.05], [-2.19, 9.23, 36.03], [-0.09, 7.74, 36.05], [-2.06, 2.5, 35.06], [-1.11, 8.48, 33.99], [-3.18, 7.79, 33.26], [-1.14, 6.25, 33.23], [0.83, 6.96, 32.18], [-0.11, 1.11, 43.07], [-0.07, 3.29, 42.03], [-6.36, 7.77, 42.02], [-4.25, 8.48, 41.27], [0.93, 2.59, 40.05], [0.92, 4.8, 39.11], [-5.28, 9.22, 39.11], [-5.28, 7.01, 38.1], [-0.11, 1.11, 37.05], [-0.09, 3.31, 36.07], [-6.34, 7.75, 36.07], [-4.35, 8.57, 35.09], [0.93, 2.56, 33.92], [-1.14, 1.87, 32.9], [-7.34, 6.3, 32.81], [-5.05, 6.92, 32.15], [-4.25, 4.06, 43.07], [-4.21, 6.24, 42.03], [-2.22, 4.82, 42.02], [-0.11, 5.53, 41.27], [-3.21, 5.53, 40.05], [-3.22, 7.75, 39.11], [-1.14, 6.27, 39.11], [-1.14, 4.06, 38.1], [-4.25, 4.06, 37.05], [-4.26, 6.29, 36.04], [-2.16, 4.78, 36.03], [-0.0, 5.46, 35.09], [-3.21, 5.52, 33.99], [-5.31, 4.79, 33.19], [-3.18, 3.3, 33.19], [-1.28, 4.21, 32.05]], "relaxed_positions_A": [[-4.14, 5.46, 7.98], [-2.07, 9.97, 7.33], [-2.07, 8.85, 9.51], [-4.14, 7.5, 9.57], [-4.14, 5.88, 11.67], [-2.07, 10.16, 11.63], [-2.07, 8.85, 13.71], [-4.14, 7.5, 13.71], [-4.14, 5.9, 15.78], [-2.07, 10.2, 15.78], [-2.07, 8.85, 17.85], [-4.14, 7.5, 17.85], [-4.14, 5.9, 19.92], [-2.07, 10.2, 19.92], [-2.07, 8.85, 21.99], [-4.14, 7.5, 21.99], [-4.14, 5.9, 24.06], [-2.07, 10.2, 24.06], [-2.12, 8.81, 26.08], [-4.19, 7.47, 26.13], [-4.2, 5.69, 28.08], [-2.18, 10.14, 28.12], [-2.27, 8.75, 30.14], [-4.39, 7.52, 29.88], [-4.14, 11.36, 7.98], [2.07, 4.08, 7.33], [-6.21, 8.85, 9.51], [0.0, 1.6, 9.57], [-4.14, 11.78, 11.67], [2.07, 4.27, 11.63], [2.07, 2.95, 13.71], [0.0, 1.6, 13.71], [0.0, 0.0, 15.78], [2.07, 4.3, 15.78], [2.07, 2.95, 17.85], [0.0, 1.6, 17.85], [0.0, 0.0, 19.92], [2.07, 4.3, 19.92], [2.07, 2.95, 21.99], [0.0, 1.6, 21.99], [0.0, 0.0, 24.06], [2.07, 4.3, 24.06], [2.05, 2.99, 26.22], [0.02, 1.55, 26.23], [4.11, 5.95, 28.43], [2.04, 4.32, 28.38], [1.92, 3.21, 30.67], [0.02, 1.53, 30.66], [-0.0, 5.46, 7.98], [-2.07, 4.08, 7.33], [-2.07, 2.95, 9.51], [0.0, 7.5, 9.57], [0.0, 5.88, 11.67], [-2.07, 4.27, 11.63], [-2.07, 2.95, 13.71], [0.0, 7.5, 13.71], [0.0, 5.9, 15.78], [-2.07, 4.3, 15.78], [-2.07, 2.95, 17.85], [0.0, 7.5, 17.85], [0.0, 5.9, 19.92], [-2.07, 4.3, 19.92], [-2.07, 2.95, 21.99], [0.0, 7.5, 21.99], [0.0, 5.9, 24.06], [-2.07, 4.3, 24.06], [-2.02, 2.92, 26.07], [0.01, 7.55, 26.09], [0.08, 5.99, 28.17], [-1.97, 4.38, 28.01], [-1.89, 3.04, 30.02], [0.04, 7.79, 30.09], [1.98, 4.06, 43.14], [2.01, 6.25, 42.09], [-4.28, 10.72, 42.09], [-6.31, 5.54, 41.33], [3.01, 5.54, 40.12], [-1.14, 1.86, 39.17], [-7.33, 6.28, 39.17], [-3.2, 9.96, 38.16], [1.97, 4.07, 37.12], [1.99, 6.26, 36.1], [-4.26, 10.72, 36.09], [-6.41, 5.61, 35.08], [3.02, 5.52, 33.93], [0.91, 4.7, 32.95], [-5.28, 9.21, 32.95], [-3.14, 9.94, 32.09], [-2.16, 7.01, 43.14], [-2.13, 9.2, 42.09], [-0.14, 7.77, 42.09], [-2.17, 2.59, 41.33], [-1.13, 8.49, 40.12], [-5.28, 4.81, 39.17], [-3.19, 3.33, 39.17], [0.94, 7.01, 38.16], [-2.17, 7.02, 37.12], [-2.17, 9.24, 36.08], [-0.07, 7.75, 36.1], [-2.06, 2.53, 35.09], [-1.09, 8.5, 34.02], [-3.17, 7.81, 33.28], [-1.14, 6.27, 33.27], [0.85, 6.94, 32.21], [-0.09, 1.11, 43.14], [-0.06, 3.3, 42.09], [-6.35, 7.77, 42.09], [-4.24, 8.49, 41.33], [0.94, 2.59, 40.12], [0.93, 4.81, 39.17], [-5.26, 9.23, 39.17], [-5.27, 7.01, 38.16], [-0.1, 1.12, 37.12], [-0.07, 3.31, 36.1], [-6.32, 7.76, 36.11], [-4.31, 8.55, 35.15], [0.93, 2.57, 33.97], [-1.11, 1.87, 32.95], [-7.34, 6.3, 32.86], [-5.04, 6.94, 32.16], [-4.23, 4.06, 43.14], [-4.2, 6.25, 42.09], [-2.21, 4.83, 42.09], [-0.1, 5.54, 41.33], [-3.2, 5.54, 40.12], [-3.21, 7.76, 39.17], [-1.12, 6.28, 39.17], [-1.13, 4.07, 38.16], [-4.24, 4.07, 37.12], [-4.26, 6.28, 36.09], [-2.15, 4.79, 36.08], [-0.01, 5.47, 35.13], [-3.22, 5.53, 34.02], [-5.3, 4.8, 33.21], [-3.17, 3.31, 33.21], [-1.26, 4.23, 32.07]], "largest_force_eV_per_A": 0.075}, "run_times": ["structure search with the learned potential PET-MAD and D3 (136 atoms): 189 s on 16 vCPUs (Intel Xeon).", "r²SCAN+rVV10 potentials and edges of a bulk crystal in our DFT code (4 atoms): 4 s on 16 vCPUs (AMD EPYC).", "HSE06 band edges of a bulk crystal in our DFT code (4 atoms): 7 s on 16 vCPUs (AMD EPYC).", "r²SCAN+rVV10 relaxation of a slab in our DFT code, 5 runs (64 to 136 atoms): 78 to 731 s each on 16 vCPUs (Intel Xeon).", "r²SCAN+rVV10 single point of a slab in our DFT code, 5 runs (64 to 136 atoms): 123 to 1,007 s each on 16 vCPUs (AMD EPYC, Intel Xeon)."]}